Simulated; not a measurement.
{"material": "Pnnm CuSe₂(001) on Cc Cu₂SnS₃(010)", "family": "metals on semiconductors and insulators", "design": {"substrate": "Cu2SnS3", "film": "CuSe2", "fit": 1}, "method": "One abrupt interface between two stoichiometric slabs in vacuum, at 0 K, with the film strained to the substrate. Indices are on the axes of each space group's standard setting. Each crystal was relaxed beforehand in r²SCAN+rVV10 in VASP. The learned potential PET-MAD ranked its faces and endings, and with D3 chose the arrangement, and but for magnetic metals and some other magnets set the film's thinning and inner displacements and each slab's far face, which DFT holds as they are. r²SCAN+rVV10 in our DFT code (PAW, 480 eV, dipole correction) relaxed up to 6 Å on each side of the interface, and the same atoms of each slab alone, for up to three pairs of endings. The values are those of the pair with the highest work of separation less the cost of its two cuts, which is the potential's less what the bare slabs gain in DFT. Band edges are those of the unstrained bulk crystals in HSE06, plus any spin–orbit shift from r²SCAN in VASP, lined up by the atoms' potentials in each slab's middle, and followed to the interface along any field there.", "check_against_measurements": {"summary": "The barriers were compared with published measurements on 249 pairs, whatever face was measured and with a pair's two barriers related by its measured gap, and were 0.45 eV off for electrons and 0.53 for holes (root mean square), with the largest misses on wide gaps. Their differences between two substrates under one metal beat predicting none, though for electrons only narrowly without the gaps of over 5 eV, but those between two metals on one substrate didn't: they were 0.44 eV off against 0.38, though 70% of those measured at 0.2 eV or more had the right sign. The works were compared with those of 62 pairs, mostly from liquid drops on ceramics or glass and then raised by 28% (the median by which the solid metals' calculated surface energies exceed their liquids' measured surface tensions), and were 0.76 J/m² too high on average, most of all on nitrides, SiC and diamond, and their differences were worse than predicting none (1.04 against 0.54 J/m²). The dipole is unchecked. Where two metals' barriers were calculated to differ by 0.65 eV or more, the measured difference was typically a third of that, so a ranking of metals is the calculation's, and may not hold in real contacts. The 25 electron barriers that were calculated at 0.6 eV or less, with 1.5 eV or more for holes, were 0.5 eV too low on average. About a fifth of the library was added after this comparison: most of its magnets, ordered alloys and semimetals, every crystal of over 24 atoms, and those with Pr, Nd or a noble gas. Eleven electron barriers with those metals, seven of them Cr's, were then 0.77 eV off, or 0.43 without Cr on BN, which was 2.2 eV too low. Three more were stopped unfinished.", "properties": {"electron barrier": {"bar": "missed, with an error in a change of substrate of 0.63 eV, against a bar of 0.40 and 1.31 for predicting no change", "least_change_taken_as_resolved": "0.65 eV"}, "hole barrier": {"bar": "missed, with an error in a change of substrate of 0.80 eV, against a bar of 0.40 and 1.71 for predicting no change", "least_change_taken_as_resolved": "0.8 eV"}}, "failed": {"a barrier's change between two metals on one substrate": "an error of 0.44 eV, against a bar of 0.40 and 0.38 for predicting no change", "work of separation": "an error in a change of 1.04 J/m², against a bar of 0.45 and 0.54 for predicting no change"}}, "known_limit": "Against measurements of liquid metals on crystals with a gap, this method's works of separation did worse than predicting no change. They are those of ideal, clean faces, and can be many times the measured ones, above all on diamond, SiC and nitrides. Our DFT code often warns that a k-mesh, which is shifted off Γ, lacks the crystal's symmetry. For 107 bulk crystals with that warning, the HSE06 gaps were within 0.1 eV of VASP's. Its effect on the slabs is untested.", "warnings": ["Nothing tests how far the two crystals would react in time, or whether this interface could be grown. Other faces, endings or oxygen contents can give very different values."], "caution": "Some of these results are doubtful; see the notes after them.", "substrate": {"formula": "Cu2SnS3", "space_group": "Cc", "lattice_lengths_A": [6.613, 11.466, 6.634], "face": "(010)", "cells_in_the_ending": 1, "outer_planes_before_relaxing": "CuSnS₂, Cu₂S₂ at 1.9 Å", "on_the_relaxed_bare_face": "each element's outermost atom lies at a depth of 0.0 Å for S, 0.7 Å for Cu and 0.8 Å for Sn", "hse06_gap_eV": 0.6, "r2scan_rvv10_gap_without_spin_orbit_coupling_eV": 0.04, "spin_orbit_coupling_included": true, "bare_ionisation_energy_eV": 5.6, "bare_electron_affinity_eV": 5.0}, "film": {"formula": "CuSe2", "space_group": "Pnnm", "lattice_lengths_A": [5.006, 6.195, 3.737], "face": "(001)", "cells_in_the_ending": 1, "outer_planes_before_relaxing": "CuSe₂, CuSe₂ at 1.9 Å", "on_the_relaxed_bare_face": "each element's outermost atom lies at a depth of 0.0 Å for Se and 1.2 Å for Cu", "note": "The lattice lengths are the unstrained crystal's, and the bare levels the strained film's.", "bare_work_function_eV": 5.27}, "fit": "4 cells of CuSe₂(001) on 3 of Cu₂SnS₃(010), with [1-10] along [101], in 124.0 Å² and 228 atoms; the film is strained by +4.6% and −4.5% in the plane and +0.2% along its normal", "values": {"electron_barrier_eV": 0.04, "hole_barrier_eV": 0.56, "work_of_separation_J_per_m2": 0.72, "shortest_distance_across_A": 2.24, "interface_dipole_eV": 0.23}, "standard_errors": {"electron_barrier_eV": 0.2, "hole_barrier_eV": 0.2, "interface_dipole_eV": 0.2}, "definitions": {"electron_barrier_eV": "The substrate's conduction edge less the Fermi level.", "hole_barrier_eV": "The Fermi level less the substrate's valence edge.", "work_of_separation_J_per_m2": "The energy to part the interface into two relaxed slabs, with the film still strained.", "shortest_distance_across_A": "The shortest distance between an atom of the substrate and one of the film.", "interface_dipole_eV": "How far joining raises the film's levels against the substrate's, from where a common vacuum level puts them.", "standard_errors": "Rough allowances for tied endings, a field in a slab, charge in r²SCAN's bands or a semimetal's gap on the k-mesh. They aren't statistical, and leave out the method's own error."}, "search": ["the learned potential PET-MAD, with D3's dispersion, relaxed 32 placings of 2 pairs of endings, and has a work of separation of 0.78 J/m² for this one", "Cu₂SnS₃ ends, before relaxing and in one cell of its face, in CuSnS₂, Cu₂S₂ at 1.9 Å", "CuSe₂ ends, before relaxing and in one cell of its face, in CuSe₂, CuSe₂ at 1.9 Å"], "other_endings": ["in the same DFT with Cu₂SnS₃ ending in CuS, CuSnS₂ at 2.0 Å (the cut goes through a plane of Cu₂S₂, and leaves it partly filled, with CuS), which ranks 0.03 J/m² behind: electron barrier 0.03 eV, hole barrier 0.57 eV, dipole +0.04 eV and work of separation 0.71 J/m², with a bare ionisation energy of 5.80 eV for Cu₂SnS₃ and Cu–S nearest across (its joined cell's furthest atom, of Se, moved 1.04 Å; less sure, for charge in r²SCAN's own bands and a rearranged bare slab)"], "bonding": "shortest distance across 2.24 Å (Cu–S, the film's atom first); contacts within 1.17 times their covalent radii and 0.7 Å of both atoms' shortest: Cu–S 2.4 per nm² at 2.24–2.35 Å, Se–Cu 1.6 per nm² at 2.43–2.44 Å, Cu–Cu 1.6 per nm² at 2.52–2.87 Å, Se–Sn 3.2 per nm² at 2.59–2.97 Å", "structure": {"cell_A": [[-4.388, 6.25, 0.0], [-15.45, -6.25, 0.0], [0.0, 0.0, 48.0]], "symbols": "Cu S S Sn S Cu Cu S Sn S S Cu Cu S S Sn S Cu Cu S Sn S S Cu Cu S S Sn S Cu Cu S Sn S S Cu Cu S S Sn S Cu Cu S Sn S S Cu Cu S S Sn S Cu Cu S Sn S S Cu Cu S S Sn S Cu Cu S Sn S S Cu Cu S S Sn S Cu Cu S Sn S S Cu Cu S S Sn S Cu Cu S Sn S S Cu Cu S S Sn S Cu Cu S Sn S S Cu Cu S S Sn S Cu Cu S Sn S S Cu Cu S S Sn S Cu Cu S Sn S S Cu Cu S S Sn S Cu Cu S Sn S S Cu Cu Se Se Cu Se Se Cu Se Se Cu Se Se Cu Se Se Cu Se Se Cu Se Se Cu Se Se Cu Se Se Cu Se Se Cu Se Se Cu Se Se Cu Se Se Cu Se Se Cu Se Se Cu Se Se Cu Se Se Cu Se Se Cu Se Se Cu Se Se Cu Se Se Cu Se Se Cu Se Se Cu Se Se Cu Se Se Cu Se Se Cu Se Se Cu Se Se", "substrate_atoms": 144, "positions_from_the_learned_potential_A": [[-6.26, 0.28, 7.4], [-6.45, 2.39, 6.73], [-4.36, -0.59, 6.67], [-8.5, 3.4, 7.35], [-5.55, 5.45, 8.64], [-7.73, -3.11, 8.67], [-9.97, -0.04, 8.67], [-9.98, 2.29, 8.87], [-6.54, -0.06, 10.55], [-6.63, 2.45, 10.6], [-4.25, -0.77, 10.66], [-8.84, 3.19, 10.65], [-9.94, 0.07, 12.56], [-9.74, 2.35, 12.59], [-5.52, 5.59, 12.66], [-12.03, 3.09, 12.69], [-4.44, -0.79, 14.36], [-8.75, 3.18, 14.47], [-13.17, 0.06, 14.5], [-6.64, 2.34, 14.62], [-3.22, -0.04, 16.29], [-9.94, 2.46, 16.32], [-5.32, 5.48, 16.38], [-5.52, 3.2, 16.42], [-6.64, 0.07, 18.29], [-6.44, 2.35, 18.33], [-4.44, -0.66, 18.39], [-8.72, 3.09, 18.42], [-5.52, 5.46, 20.09], [-7.67, -3.07, 20.21], [-9.87, 0.06, 20.24], [-9.94, 2.34, 20.35], [-6.53, -0.04, 22.02], [-6.63, 2.46, 22.05], [-4.24, -0.77, 22.11], [-8.83, 3.2, 22.15], [-9.89, 0.07, 23.99], [-9.74, 2.33, 23.98], [-5.5, 5.58, 24.15], [-11.99, 3.07, 24.13], [-4.46, -0.7, 25.9], [-8.89, 3.3, 25.84], [-13.18, 0.03, 26.02], [-6.84, 2.33, 26.0], [-3.43, 0.16, 27.98], [-10.13, 2.64, 27.61], [-5.49, 5.56, 27.87], [-5.86, 3.27, 27.86], [-15.1, -5.97, 7.4], [-15.29, -3.86, 6.73], [-17.59, -0.59, 6.67], [-17.34, -2.85, 7.35], [-14.39, -0.8, 8.64], [-5.5, 3.14, 8.67], [-3.36, -0.04, 8.67], [-3.37, 2.29, 8.87], [-19.76, -0.06, 10.55], [-15.47, -3.8, 10.6], [-17.47, -0.77, 10.66], [-17.68, -3.06, 10.65], [-3.33, 0.07, 12.56], [-3.13, 2.35, 12.59], [-14.36, -0.66, 12.66], [-5.42, 3.09, 12.69], [-17.67, -0.79, 14.36], [-17.59, -3.07, 14.47], [-6.56, 0.06, 14.5], [-15.47, -3.91, 14.62], [-16.45, -0.04, 16.29], [-3.33, 2.46, 16.32], [-14.16, -0.77, 16.38], [-14.36, -3.05, 16.42], [-15.47, -6.18, 18.29], [-15.27, -3.9, 18.33], [-17.66, -0.66, 18.39], [-17.56, -3.16, 18.42], [-14.36, -0.79, 20.09], [-5.45, 3.18, 20.21], [-3.25, 0.06, 20.24], [-3.33, 2.34, 20.35], [-19.75, -0.04, 22.02], [-15.47, -3.79, 22.05], [-17.47, -0.77, 22.11], [-17.67, -3.05, 22.15], [-3.33, 0.04, 24.07], [-3.14, 2.33, 24.0], [-14.38, -0.66, 24.13], [-5.43, 3.06, 24.19], [-17.68, -0.81, 25.92], [-2.22, 3.15, 25.94], [-6.59, 0.04, 26.06], [-15.53, -3.89, 26.15], [-16.25, 0.09, 27.67], [-3.71, 2.54, 27.51], [-14.04, -0.92, 27.93], [-13.96, -3.23, 27.72], [-12.87, 0.28, 7.4], [-13.06, 2.39, 6.73], [-10.97, -0.59, 6.67], [-10.73, -2.85, 7.35], [-7.78, -0.8, 8.64], [-14.34, -3.11, 8.67], [-16.59, -0.04, 8.67], [-12.21, -3.96, 8.87], [-13.15, -0.06, 10.55], [-13.25, 2.45, 10.6], [-10.86, -0.77, 10.66], [-11.06, -3.06, 10.65], [-16.55, 0.07, 12.56], [-11.97, -3.9, 12.59], [-7.75, -0.66, 12.66], [-14.25, -3.16, 12.69], [-11.05, -0.79, 14.36], [-10.98, -3.07, 14.47], [-15.4, -6.19, 14.5], [-13.25, 2.34, 14.62], [-9.84, -0.04, 16.29], [-12.16, -3.79, 16.32], [-7.55, -0.77, 16.38], [-7.75, -3.05, 16.42], [-13.25, 0.07, 18.29], [-13.05, 2.35, 18.33], [-11.05, -0.66, 18.39], [-10.95, -3.16, 18.42], [-7.75, -0.79, 20.09], [-14.28, -3.07, 20.21], [-16.48, 0.06, 20.24], [-12.17, -3.91, 20.35], [-13.14, -0.04, 22.02], [-13.25, 2.46, 22.05], [-10.85, -0.77, 22.11], [-11.05, -3.05, 22.15], [-16.61, 0.01, 24.08], [-12.05, -3.96, 23.94], [-7.73, -0.67, 24.13], [-14.3, -3.17, 24.2], [-11.06, -0.75, 25.75], [-10.96, -2.98, 25.64], [-15.4, -6.17, 26.05], [-13.33, 2.32, 25.98], [-10.0, 0.27, 27.68], [-11.83, -3.76, 27.52], [-7.73, -0.59, 28.03], [-7.72, -2.68, 27.36], [-13.72, -0.15, 40.91], [-3.51, 3.22, 41.33], [-16.21, -0.4, 41.32], [-17.59, -1.72, 39.54], [-19.59, -0.31, 39.34], [-15.58, -3.11, 39.34], [-13.72, -0.15, 37.56], [-3.36, 3.27, 37.55], [-16.36, -0.46, 37.55], [-17.59, -1.72, 35.68], [-19.64, -0.23, 35.68], [-15.53, -3.2, 35.68], [-13.71, -0.11, 33.77], [-3.42, 3.22, 33.94], [-16.36, -0.4, 33.85], [-17.65, -1.66, 32.16], [-19.66, -0.26, 32.06], [-15.64, -3.01, 31.91], [-13.54, -0.22, 30.05], [-3.21, 3.43, 30.2], [-16.73, 0.21, 30.19], [-15.39, -4.84, 40.91], [-5.18, -1.47, 41.33], [-2.43, 1.16, 41.32], [-3.81, -0.16, 39.54], [-5.81, 1.25, 39.34], [-6.19, 4.7, 39.34], [-15.39, -4.84, 37.56], [-5.03, -1.42, 37.55], [-2.58, 1.11, 37.55], [-3.81, -0.16, 35.68], [-5.86, 1.33, 35.68], [-6.14, 4.62, 35.68], [-15.42, -4.73, 33.75], [-5.05, -1.45, 33.78], [-2.56, 1.1, 33.96], [-3.82, -0.23, 31.98], [-5.81, 1.2, 31.9], [-6.14, 4.63, 32.16], [-0.36, 0.34, 29.71], [-4.54, -1.45, 29.82], [-2.46, 1.26, 30.55], [-6.0, 2.97, 40.91], [-11.24, 0.09, 41.33], [-8.48, 2.73, 41.32], [-9.87, 1.4, 39.54], [-11.86, 2.81, 39.34], [-7.86, 0.01, 39.34], [-6.0, 2.97, 37.56], [-11.08, 0.14, 37.55], [-8.63, 2.67, 37.55], [-9.86, 1.4, 35.68], [-11.91, 2.89, 35.68], [-7.81, -0.07, 35.68], [-6.02, 2.88, 33.81], [-11.11, 0.13, 33.87], [-8.64, 2.62, 33.73], [-9.93, 1.26, 32.02], [-11.8, 2.86, 31.75], [-7.85, -0.06, 31.82], [-5.55, 3.11, 30.41], [-11.08, 0.01, 30.07], [-7.65, 2.83, 29.45], [-7.67, -1.71, 40.91], [-12.9, -4.6, 41.33], [-10.15, -1.96, 41.32], [-11.53, -3.28, 39.54], [-13.53, -1.88, 39.34], [-13.92, 1.57, 39.34], [-7.67, -1.71, 37.56], [-12.75, -4.55, 37.55], [-10.3, -2.02, 37.55], [-11.53, -3.28, 35.68], [-13.58, -1.8, 35.68], [-13.86, 1.49, 35.68], [-7.64, -1.72, 33.72], [-12.74, -4.46, 33.72], [-10.21, -2.0, 33.93], [-11.4, -3.16, 32.11], [-13.6, -1.76, 31.95], [-13.81, 1.49, 31.78], [-8.04, -1.76, 30.04], [-14.07, -4.37, 29.85], [-10.42, -2.27, 30.12]], "relaxed_positions_A": [[-6.26, 0.28, 7.4], [-6.45, 2.39, 6.73], [-4.36, -0.59, 6.67], [-8.5, 3.4, 7.35], [-5.55, 5.45, 8.64], [-7.73, -3.11, 8.67], [-9.97, -0.04, 8.67], [-9.98, 2.29, 8.87], [-6.54, -0.06, 10.55], [-6.63, 2.45, 10.6], [-4.25, -0.77, 10.66], [-8.84, 3.19, 10.65], [-9.94, 0.07, 12.56], [-9.74, 2.35, 12.59], [-5.52, 5.59, 12.66], [-12.03, 3.09, 12.69], [-4.44, -0.79, 14.36], [-8.75, 3.18, 14.47], [-13.17, 0.06, 14.5], [-6.64, 2.34, 14.62], [-3.22, -0.04, 16.29], [-9.94, 2.46, 16.32], [-5.32, 5.48, 16.38], [-5.52, 3.2, 16.42], [-6.64, 0.07, 18.29], [-6.44, 2.35, 18.33], [-4.44, -0.66, 18.39], [-8.72, 3.09, 18.42], [-5.52, 5.46, 20.09], [-7.67, -3.07, 20.21], [-9.87, 0.06, 20.24], [-9.94, 2.34, 20.35], [-6.53, -0.04, 22.02], [-6.63, 2.46, 22.05], [-4.24, -0.77, 22.11], [-8.83, 3.2, 22.15], [-9.9, 0.07, 24.0], [-9.75, 2.33, 23.97], [-5.52, 5.57, 24.14], [-12.01, 3.08, 24.14], [-4.46, -0.72, 25.89], [-8.91, 3.28, 25.84], [-13.17, 0.02, 26.02], [-6.86, 2.36, 26.0], [-3.42, 0.14, 27.98], [-10.09, 2.64, 27.64], [-5.48, 5.53, 27.86], [-5.88, 3.22, 27.89], [-15.1, -5.97, 7.4], [-15.29, -3.86, 6.73], [-17.59, -0.59, 6.67], [-17.34, -2.85, 7.35], [-14.39, -0.8, 8.64], [-5.5, 3.14, 8.67], [-3.36, -0.04, 8.67], [-3.37, 2.29, 8.87], [-19.76, -0.06, 10.55], [-15.47, -3.8, 10.6], [-17.47, -0.77, 10.66], [-17.68, -3.06, 10.65], [-3.33, 0.07, 12.56], [-3.13, 2.35, 12.59], [-14.36, -0.66, 12.66], [-5.42, 3.09, 12.69], [-17.67, -0.79, 14.36], [-17.59, -3.07, 14.47], [-6.56, 0.06, 14.5], [-15.47, -3.91, 14.62], [-16.45, -0.04, 16.29], [-3.33, 2.46, 16.32], [-14.16, -0.77, 16.38], [-14.36, -3.05, 16.42], [-15.47, -6.18, 18.29], [-15.27, -3.9, 18.33], [-17.66, -0.66, 18.39], [-17.56, -3.16, 18.42], [-14.36, -0.79, 20.09], [-5.45, 3.18, 20.21], [-3.25, 0.06, 20.24], [-3.33, 2.34, 20.35], [-19.75, -0.04, 22.02], [-15.47, -3.79, 22.05], [-17.47, -0.77, 22.11], [-17.67, -3.05, 22.15], [-3.34, 0.05, 24.07], [-3.11, 2.32, 24.0], [-14.38, -0.67, 24.14], [-5.41, 3.05, 24.2], [-17.69, -0.83, 25.92], [-2.2, 3.14, 25.96], [-6.58, 0.08, 26.04], [-15.51, -3.91, 26.19], [-16.24, 0.05, 27.68], [-3.76, 2.48, 27.45], [-14.02, -0.93, 27.94], [-13.94, -3.24, 27.79], [-12.87, 0.28, 7.4], [-13.06, 2.39, 6.73], [-10.97, -0.59, 6.67], [-10.73, -2.85, 7.35], [-7.78, -0.8, 8.64], [-14.34, -3.11, 8.67], [-16.59, -0.04, 8.67], [-12.21, -3.96, 8.87], [-13.15, -0.06, 10.55], [-13.25, 2.45, 10.6], [-10.86, -0.77, 10.66], [-11.06, -3.06, 10.65], [-16.55, 0.07, 12.56], [-11.97, -3.9, 12.59], [-7.75, -0.66, 12.66], [-14.25, -3.16, 12.69], [-11.05, -0.79, 14.36], [-10.98, -3.07, 14.47], [-15.4, -6.19, 14.5], [-13.25, 2.34, 14.62], [-9.84, -0.04, 16.29], [-12.16, -3.79, 16.32], [-7.55, -0.77, 16.38], [-7.75, -3.05, 16.42], [-13.25, 0.07, 18.29], [-13.05, 2.35, 18.33], [-11.05, -0.66, 18.39], [-10.95, -3.16, 18.42], [-7.75, -0.79, 20.09], [-14.28, -3.07, 20.21], [-16.48, 0.06, 20.24], [-12.17, -3.91, 20.35], [-13.14, -0.04, 22.02], [-13.25, 2.46, 22.05], [-10.85, -0.77, 22.11], [-11.05, -3.05, 22.15], [-16.59, 0.01, 24.1], [-12.04, -3.96, 23.95], [-7.73, -0.67, 24.14], [-14.31, -3.18, 24.21], [-11.05, -0.77, 25.76], [-10.98, -3.01, 25.68], [-15.42, -6.19, 26.02], [-13.32, 2.31, 26.02], [-9.96, 0.26, 27.67], [-11.8, -3.8, 27.58], [-7.7, -0.6, 28.02], [-7.7, -2.7, 27.39], [-13.72, -0.13, 40.94], [-3.51, 3.24, 41.36], [-16.2, -0.38, 41.36], [-17.59, -1.7, 39.57], [-19.58, -0.29, 39.38], [-15.58, -3.09, 39.38], [-13.72, -0.13, 37.59], [-3.36, 3.29, 37.58], [-16.36, -0.43, 37.58], [-17.58, -1.7, 35.71], [-19.63, -0.21, 35.71], [-15.53, -3.17, 35.72], [-13.69, -0.08, 33.79], [-3.41, 3.25, 33.96], [-16.38, -0.39, 33.87], [-17.63, -1.59, 32.14], [-19.66, -0.21, 32.08], [-15.61, -2.98, 31.92], [-13.51, -0.18, 30.03], [-3.22, 3.48, 30.28], [-16.67, 0.18, 30.23], [-15.39, -4.82, 40.94], [-5.18, -1.45, 41.36], [-2.42, 1.18, 41.36], [-3.81, -0.14, 39.57], [-5.8, 1.27, 39.38], [-6.19, 4.72, 39.38], [-15.39, -4.82, 37.59], [-5.02, -1.4, 37.58], [-2.57, 1.13, 37.58], [-3.8, -0.14, 35.71], [-5.85, 1.35, 35.71], [-6.14, 4.64, 35.72], [-15.42, -4.68, 33.76], [-5.02, -1.42, 33.81], [-2.57, 1.13, 33.97], [-3.81, -0.23, 31.96], [-5.81, 1.21, 31.9], [-6.13, 4.65, 32.18], [-0.35, 0.29, 29.71], [-4.56, -1.45, 29.86], [-2.45, 1.29, 30.55], [-5.99, 3.0, 40.94], [-11.23, 0.11, 41.36], [-8.48, 2.75, 41.36], [-9.86, 1.43, 39.57], [-11.86, 2.83, 39.38], [-7.86, 0.03, 39.38], [-6.0, 3.0, 37.59], [-11.08, 0.16, 37.58], [-8.63, 2.69, 37.58], [-9.86, 1.43, 35.71], [-11.91, 2.91, 35.71], [-7.8, -0.05, 35.72], [-6.03, 2.87, 33.82], [-11.09, 0.15, 33.9], [-8.64, 2.64, 33.74], [-9.92, 1.29, 32.02], [-11.81, 2.9, 31.79], [-7.84, -0.07, 31.87], [-5.55, 3.15, 30.39], [-11.06, 0.07, 30.07], [-7.66, 2.82, 29.51], [-7.66, -1.69, 40.94], [-12.9, -4.57, 41.36], [-10.15, -1.94, 41.36], [-11.53, -3.26, 39.57], [-13.53, -1.85, 39.38], [-13.91, 1.59, 39.38], [-7.66, -1.69, 37.59], [-12.75, -4.52, 37.58], [-10.3, -2.0, 37.58], [-11.53, -3.26, 35.71], [-13.58, -1.77, 35.71], [-13.86, 1.51, 35.72], [-7.63, -1.72, 33.76], [-12.74, -4.43, 33.75], [-10.23, -2.0, 33.97], [-11.43, -3.13, 32.11], [-13.61, -1.71, 31.96], [-13.78, 1.53, 31.8], [-8.04, -1.71, 30.06], [-14.04, -4.42, 29.91], [-10.43, -2.22, 30.13]], "largest_force_eV_per_A": 0.023}, "notes_on_the_results": {"warnings": ["r²SCAN all but closes Cu₂SnS₃'s gap, so its edges are less sure.", "The Fermi level has reached r²SCAN's own valence band, whose carriers hold it back, so the barriers are less sure. The edges are read just behind the relaxed atoms.", "The joined cell has rearranged, moving an atom of Se in CuSe₂ by 1.3 Å, and another search could end elsewhere.", "Alone, the slab of CuSe₂ has rearranged, moving an atom of Se by 1.7 Å. Its bare levels are that slab's, and the work is measured against it."]}, "run_times": ["structure search with the learned potential PET-MAD and D3 (228 atoms): 476 s on 16 vCPUs (AMD EPYC).", "r²SCAN+rVV10 potentials and edges of a bulk crystal in our DFT code (12 atoms): 27 s on 16 vCPUs (Intel Xeon).", "HSE06 band edges of a bulk crystal in our DFT code (12 atoms): 27 s on 16 vCPUs (AMD EPYC).", "r²SCAN+rVV10 relaxation of a slab in our DFT code, 5 runs (84 to 228 atoms): 88 to 1,356 s each on 16 vCPUs (AMD EPYC, Intel Xeon).", "r²SCAN+rVV10 single point of a slab in our DFT code, 2 runs (228 atoms): 267 to 355 s each on 60 vCPUs (AMD EPYC, Intel Xeon).", "r²SCAN+rVV10 single point of a slab in our DFT code, 3 runs (84 to 144 atoms): 127 to 248 s each on 16 vCPUs (AMD EPYC, Intel Xeon)."]}